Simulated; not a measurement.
{"series": "Adsorption of the compounds MCl3 on Si₀.₅Ge₀.₅(100)-(2×1), with one H on each dimer atom", "what_changes": "the central atom M", "about": "These values are gathered from the members' own records, and the series may have further members that aren't given here. A pair of members is compared in the methods that have both. The methods disagree on it if two put it in opposite orders, each by more than any stated margin, and it's otherwise too close to tell if one is within that margin. Signs are counted likewise. A percentage is null where the mean size is within the margin. Agreement between methods doesn't show that they're right.", "quantities": [{"quantity": "adsorption energy, in eV", "methods_and_checks": ["Plane-wave PAW DFT, with one adsorbate in a periodic slab's cell. A learned potential proposed the poses, r²SCAN+rVV10 relaxed the best, and the other functionals took its lowest structure, which they relaxed again on metals and left as it was elsewhere, so another form may be lower in them. Each value is for the lowest structure found in which the adsorbate stays whole, counted from the clean slab and the free adsorbate, and is negative for binding. A member that reacted in every start, or in effect in its lowest structure, is missing. Reactions weren't searched for and no barrier was calculated, so a member with no remark on a lower product may be only metastable too. Members can also differ in their cell, as each one's coverage shows, and unlike surfaces in their slab's thickness and in how fully they're ended."], "members": [{"member": "BCl3", "note": "0.8 per nm²; no bond to the surface; its class is unchecked against measurements", "r²SCAN+rVV10": -0.29, "rev-vdW-DF2": -0.27, "RPBE-D3": -0.28, "HSE06-D3": -0.39, "ωB97M-V": -0.36}, {"member": "AlCl3", "note": "0.8 per nm²; Al bonded to the surface's H at 1.80 Å; counted from the monomer, though its vapour can be largely dimers; its class is unchecked against measurements", "r²SCAN+rVV10": -0.82, "rev-vdW-DF2": -0.77, "RPBE-D3": -0.78, "HSE06-D3": -0.99, "ωB97M-V": -0.85}, {"member": "PCl3", "note": "0.8 per nm²; no bond to the surface; its class is unchecked against measurements", "r²SCAN+rVV10": -0.34, "rev-vdW-DF2": -0.32, "RPBE-D3": -0.32, "HSE06-D3": -0.5, "ωB97M-V": -0.41}, {"member": "GaCl3", "note": "0.8 per nm²; Ga bonded to the surface's H at 1.78 Å; counted from the monomer, though its vapour can be largely dimers; the search also met a lower product of a reaction, at -0.92 eV in r²SCAN+rVV10; its class is unchecked against measurements", "r²SCAN+rVV10": -0.77, "rev-vdW-DF2": -0.68, "RPBE-D3": -0.66, "HSE06-D3": -0.91, "ωB97M-V": -0.77}, {"member": "InCl3", "note": "0.8 per nm²; In bonded to the surface's H at 1.97 Å; counted from the monomer, though its vapour can be largely dimers; the search also met a lower product of a reaction, at -1.14 eV in r²SCAN+rVV10; its class is unchecked against measurements", "r²SCAN+rVV10": -0.83, "rev-vdW-DF2": -0.73, "RPBE-D3": -0.68, "HSE06-D3": -0.99, "ωB97M-V": -0.85}], "agreement": {"margin": 0.05, "all methods": {"on_each_member's_sign": {"agree": 5, "disagree": 0}, "on_each_pair's_order": {"agree": 6, "disagree": 0, "too_close_to_tell": 4}}, "rev-vdW-DF2 against r²SCAN+rVV10": {"on_each_member's_sign": {"agree": 5, "disagree": 0}, "on_each_pair's_order": {"agree": 6, "disagree": 0, "too_close_to_tell": 4}, "mean_difference": 0.056, "mean_absolute_difference_as_percent_of_the_mean_size": 9.2, "mean_absolute_difference_in_changes_between_members_as_percent_of_their_mean_size": 14.7}, "RPBE-D3 against r²SCAN+rVV10": {"on_each_member's_sign": {"agree": 5, "disagree": 0}, "on_each_pair's_order": {"agree": 6, "disagree": 0, "too_close_to_tell": 4}, "mean_difference": 0.066, "mean_absolute_difference_as_percent_of_the_mean_size": 10.8, "mean_absolute_difference_in_changes_between_members_as_percent_of_their_mean_size": 23.7}, "HSE06-D3 against r²SCAN+rVV10": {"on_each_member's_sign": {"agree": 5, "disagree": 0}, "on_each_pair's_order": {"agree": 7, "disagree": 0, "too_close_to_tell": 3}, "mean_difference": -0.146, "mean_absolute_difference_as_percent_of_the_mean_size": 23.9, "mean_absolute_difference_in_changes_between_members_as_percent_of_their_mean_size": 10.3}, "ωB97M-V against r²SCAN+rVV10": {"on_each_member's_sign": {"agree": 5, "disagree": 0}, "on_each_pair's_order": {"agree": 7, "disagree": 0, "too_close_to_tell": 3}, "mean_difference": -0.038, "mean_absolute_difference_as_percent_of_the_mean_size": 6.2, "mean_absolute_difference_in_changes_between_members_as_percent_of_their_mean_size": 12.2}}}]}